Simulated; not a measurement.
{"property": "binding of a point defect to a dislocation", "host": "Pt", "host_structure": "fcc", "dislocation": "1/2⟨110⟩ 60° dislocation", "burgers_vector": "1/2⟨110⟩, 2.77 Å long", "line": "⟨110⟩", "glide_plane": "{111}", "defect": "Rh in place of Pt", "series": ["Substitutes for Pt, and its vacancy, at the 1/2⟨110⟩ 60° dislocation in Pt, by defect", "Rh in place of Pt at the dislocations of Pt, by dislocation", "Substitutional Rh at the 1/2⟨110⟩ 60° dislocation in fcc elements, by host"], "definition": "The defect's energy in the perfect crystal less that at its best place found at the core, each over the same cell without it, so that a positive value means attraction. The defect is defined by the atoms added and removed, and may take any shape.", "cell": "A periodic cell of 630 atoms, 8.3 Å long along the line, has two straight dislocations of opposite sign. Each lies 22 Å from the nearest other, and the cell was strained to cancel its mean normal stresses across the line, which leaves shear stresses of up to 0.9 GPa. Like dislocations repeat every 42 Å on a glide plane, which makes a split or spread core narrower than a lone one. One dislocation takes the defect.", "method": "Plane-wave PAW DFT in our DFT code, at 0 K, with no vibrations or spin–orbit coupling. Every run has a cutoff of 330 eV (the middle of its fade, and below the program's default for many elements), with our DFT code's larger frozen core for Pt, and Gaussian smearing of 0.25 eV. PBEsol relaxed the structures, at its own lattice. The values in r²SCAN and RPBE are single points on those, scaled to each one's own volume. Each supercell's energy follows our DFT code's search for lower electronic states, magnetic ones included. The reference is a perfect supercell of 243 atoms with the same length along the line. Forces are under 0.02 eV/Å, with the atoms over 11 Å across the line from the defect held, on a 1×1×2 k-mesh that is shifted by a quarter step. Half-shifted meshes of 2×2×8 and 3×3×8 in the two cells, run from the same moments with no new search, change PBEsol's binding by +0.00 eV, which is added to each method's value. They also decide between places within 0.08 eV.", "search": "At the core the learned potential PET-MAD made 37 relaxations, from unlike sites and from random leaps. DFT relaxed 6 structures: the lowest of those and some sites picked for their strain or bonding. The perfect crystal was searched likewise, with 1 in DFT.", "known_errors": "This kind of calculation narrowly missed its check against measurements. r²SCAN gave 9 of 13 bindings within a factor of 1.5 (median error 18%), while H in Al, N in Fe, O in Ta and Ag in Al were 36 to 70% too weak. Differences between like cases had 13 of 16 signs right, but a median error of 53%, where 50% was allowed. That covers only the hosts Al, Fe, Ni, Cu, Ag, Ta and W. In a test with embedded-atom potentials, this cell bound a vacancy 15% more strongly in Al and 26% more strongly in Cu than a cell over twice as wide. In 5 DFT repeats, a line at least half as long again changed the binding by 0.015 eV (3%) on average. In 11 random cases, a search twice as wide and from another seed changed none by over 0.03 eV (3%). On nine bindings in Al, Cu, Mo and W, eight of them in smaller cells, r²SCAN in VASP differed by 0.012 eV (2%) on average, and by at most 0.035 eV (9%). On 27 in Al, Nb and Ta it differed by 0.029 eV (4%) on average, and most for Fe, whose moments differed too: by 0.12 eV (14%) in Ta, and by 0.23 eV in Nb, where our DFT code found no binding. In 58 tests of r²SCAN, PBEsol and RPBE on small cells, these settings gave forces within 0.5% of those at 600 eV with the default cores.", "doubts": ["Some of these results are doubtful; see the notes after them."], "binding_energy_eV": {"PBEsol": 0.02, "r²SCAN": 0.01, "RPBE": 0.01}, "agreement": "At least one is within 0.03 eV of zero, so the sign is unsure. They span 0.01 eV, or 75% of their mean size.", "by_place": {"about": "PBEsol's binding at each unlike place that it relaxed, on the relaxations' mesh, plus the finer meshes' change of the best place's binding. So the other rows can be 0.1 eV off.", "columns": ["x from the core's middle (Å)", "y", "the clean site's volume (% over the crystal's)", "nearest atoms", "binding (eV)"], "rows": [[-2.8, -5.0, -1.1, "12 Pt at 2.69–2.80 Å", 0.02], [3.4, -2.6, -1.1, "12 Pt at 2.67–2.80 Å", 0.02], [-7.7, -11.7, -0.2, "12 Pt at 2.72–2.79 Å", 0.0, "between the dislocations"], [-2.0, -0.4, -1.8, "11 Pt at 2.61–2.80 Å", -0.01], [2.5, -0.4, -0.4, "11 Pt at 2.58–2.80 Å", -0.04], [1.0, 2.0, 7.7, "12 Pt at 2.67–3.25 Å", -0.15]]}, "structures_in_PBEsol": {"about": "Of the main states. Atoms are given in Å from the guest, with z along the line, and at the core y normal to {111}. The crystal's nearest neighbours are 2.77 Å apart. A Löwdin charge depends on its basis, and suits only a comparison of the two places.", "clean_core": {"atoms_unlike_the_crystal's_by_common_neighbour_analysis_in_2.77_ang_of_line": {"hcp": 4, "other": 3}}, "at_the_core": {"ang_from_the_core's_middle": 5.8, "side": "the extra half-plane's (compressed)", "clean_site's_Voronoi_volume_percent_over_the_crystal's": -1.1, "nearest_atoms": "12 Pt at 2.69–2.80 Å", "ang_off_its_site": 0.0, "host_atoms_that_moved_over_0.3_bonds": 0, "Lowdin_charge_e": 0.1, "moment_added_to_the_cell_muB": 0.0, "atoms": ["Rh 0.00 0.00 0.00", "Pt 2.33 0.00 1.34", "Pt -2.33 0.05 -1.35", "Pt -2.33 0.04 1.41", "Pt 2.33 0.00 -1.41", "Pt -1.58 -2.24 -0.02", "Pt -0.76 2.28 -1.32", "Pt 0.77 -2.28 1.34", "Pt 1.56 2.27 0.01", "Pt 0.00 0.00 2.76", "Pt 0.00 0.00 -2.76", "Pt 0.76 -2.28 -1.42", "Pt -0.76 2.28 1.44", "Pt 3.12 -2.27 -0.07", "Pt -1.58 -2.26 2.75", "Pt -3.09 2.37 0.10", "Pt 1.57 2.29 -2.76", "Pt 1.57 2.28 2.78", "Pt -1.58 -2.26 -2.79"]}, "in_the_perfect_crystal": {"nearest_atoms": "12 Pt at 2.75–2.76 Å", "ang_off_its_site": 0.0, "host_atoms_that_moved_over_0.3_bonds": 0, "Lowdin_charge_e": 0.11, "moment_added_to_the_cell_muB": 0.0, "atoms": ["Rh 0.00 0.00 0.00", "Pt 2.38 0.00 1.38", "Pt -2.38 0.00 -1.38", "Pt 1.59 2.25 0.00", "Pt -1.59 -2.25 0.00", "Pt 0.79 -2.25 1.38", "Pt -0.79 2.25 -1.38", "Pt -0.79 2.25 1.38", "Pt 0.79 -2.25 -1.38", "Pt -2.38 0.00 1.38", "Pt 2.38 0.00 -1.38", "Pt 0.00 0.00 -2.76", "Pt 0.00 0.00 2.76", "Pt -3.20 2.26 0.00", "Pt 3.20 -2.26 0.00", "Pt 1.60 2.26 2.77", "Pt -1.60 -2.26 -2.77", "Pt -1.60 -2.26 2.77", "Pt 1.60 2.26 -2.77"]}}, "notes_on_the_results": {"doubts": ["The defect is hardly bound or is repelled, so the value is only that of the best place tried, 6 Å from the core's middle, and would tend to zero farther out."]}, "run_times": ["PBEsol relaxation of the host alone in the dipole's cell, with a search for lower electronic states, in our DFT code (630 atoms): 167 s on one H200.", "a search of a defect's sites and shapes, with the learned potential PET-MAD, 2 runs (243 to 630 atoms): 142 to 179 s each on 16 vCPUs (AMD EPYC).", "PBEsol relaxation of the defect in the dipole's cell, with a search for lower electronic states, in our DFT code, 6 runs (630 atoms): 160 to 172 s each on one H100.", "PBEsol single point of the host alone in the dipole's cell, on a finer mesh, in our DFT code (630 atoms): 90 s on one H200.", "PBEsol single point of the defect in the dipole's cell, on a finer mesh, in our DFT code, 3 runs (630 atoms): 163 to 165 s each on one H100.", "r²SCAN single point of the defect in the dipole's cell, with a search for lower electronic states, in our DFT code (630 atoms): 346 s on one H100.", "r²SCAN single point of the host alone in the dipole's cell, with a search for lower electronic states, in our DFT code (630 atoms): 267 s on one H100.", "RPBE single point of the defect in the dipole's cell, with a search for lower electronic states, in our DFT code (630 atoms): 152 s on one H100.", "RPBE single point of the host alone in the dipole's cell, with a search for lower electronic states, in our DFT code (630 atoms): 136 s on one H100.", "PBEsol relaxation of the host alone in the perfect supercell, with a search for lower electronic states, in our DFT code (243 atoms): 576 s on 16 vCPUs (AMD EPYC).", "PBEsol relaxation of the defect in the perfect supercell, with a search for lower electronic states, in our DFT code (243 atoms): 28 s on one H100.", "PBEsol single point of the host alone in the perfect supercell, on a finer mesh, in our DFT code (243 atoms): 25 s on one H200.", "PBEsol single point of the defect in the perfect supercell, on a finer mesh, in our DFT code (243 atoms): 28 s on one H100.", "r²SCAN single point of the defect in the perfect supercell, with a search for lower electronic states, in our DFT code (243 atoms): 48 s on one H100.", "r²SCAN single point of the host alone in the perfect supercell, with a search for lower electronic states, in our DFT code (243 atoms): 1,167 s on 16 vCPUs (AMD EPYC).", "RPBE single point of the defect in the perfect supercell, with a search for lower electronic states, in our DFT code (243 atoms): 24 s on one H100.", "RPBE single point of the host alone in the perfect supercell, with a search for lower electronic states, in our DFT code (243 atoms): 668 s on 16 vCPUs (AMD EPYC)."]}